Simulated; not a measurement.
{"material": "Fm-3m GdSb(100) on Fd-3m Ag₂MoO₄(110)", "family": "metals on semiconductors and insulators", "design": {"substrate": "Ag2MoO4", "film": "GdSb", "fit": 1}, "method": "One abrupt interface between two stoichiometric slabs in vacuum, at 0 K, with the film strained to the substrate. Indices are on the axes of each space group's standard setting. Each crystal was relaxed beforehand in r²SCAN+rVV10 in VASP. The learned potential PET-MAD ranked its faces and endings, and with D3 chose the arrangement, and but for magnetic metals and some other magnets set the film's thinning and inner displacements and each slab's far face, which DFT holds as they are. r²SCAN+rVV10 in our DFT code (PAW, 480 eV, dipole correction) relaxed up to 6 Å on each side of the interface, and the same atoms of each slab alone, for up to three pairs of endings. The values are those of the pair with the highest work of separation less the cost of its two cuts, which is the potential's less what the bare slabs gain in DFT. Band edges are those of the unstrained bulk crystals in HSE06, plus any spin–orbit shift from r²SCAN in VASP, lined up by the atoms' potentials in each slab's middle, and followed to the interface along any field there.", "check_against_measurements": {"summary": "The barriers were compared with published measurements on 249 pairs, whatever face was measured and with a pair's two barriers related by its measured gap, and were 0.45 eV off for electrons and 0.53 for holes (root mean square), with the largest misses on wide gaps. Their differences between two substrates under one metal beat predicting none, though for electrons only narrowly without the gaps of over 5 eV, but those between two metals on one substrate didn't: they were 0.44 eV off against 0.38, though 70% of those measured at 0.2 eV or more had the right sign. The works were compared with those of 62 pairs, mostly from liquid drops on ceramics or glass and then raised by 28% (the median by which the solid metals' calculated surface energies exceed their liquids' measured surface tensions), and were 0.76 J/m² too high on average, most of all on nitrides, SiC and diamond, and their differences were worse than predicting none (1.04 against 0.54 J/m²). The dipole is unchecked. Where two metals' barriers were calculated to differ by 0.65 eV or more, the measured difference was typically a third of that, so a ranking of metals is the calculation's, and may not hold in real contacts. The 25 electron barriers that were calculated at 0.6 eV or less, with 1.5 eV or more for holes, were 0.5 eV too low on average. About a fifth of the library was added after this comparison: most of its magnets, ordered alloys and semimetals, every crystal of over 24 atoms, and those with Pr, Nd or a noble gas. Eleven electron barriers with those metals, seven of them Cr's, were then 0.77 eV off, or 0.43 without Cr on BN, which was 2.2 eV too low. Three more were stopped unfinished.", "properties": {"electron barrier": {"bar": "missed, with an error in a change of substrate of 0.63 eV, against a bar of 0.40 and 1.31 for predicting no change", "least_change_taken_as_resolved": "0.65 eV"}, "hole barrier": {"bar": "missed, with an error in a change of substrate of 0.80 eV, against a bar of 0.40 and 1.71 for predicting no change", "least_change_taken_as_resolved": "0.8 eV"}}, "failed": {"a barrier's change between two metals on one substrate": "an error of 0.44 eV, against a bar of 0.40 and 0.38 for predicting no change", "work of separation": "an error in a change of 1.04 J/m², against a bar of 0.45 and 0.54 for predicting no change"}}, "known_limit": "Against measurements of liquid metals on crystals with a gap, this method's works of separation did worse than predicting no change. They are those of ideal, clean faces, and can be many times the measured ones, above all on diamond, SiC and nitrides. Where our DFT code holds a lanthanide's 4f shell in the core, it uses pslibrary's PAW files with an added f projector. That projector was set by agreement with VASP, so a repeat in VASP isn't wholly independent. Our DFT code often warns that a k-mesh, which is shifted off Γ, lacks the crystal's symmetry. For 107 bulk crystals with that warning, the HSE06 gaps were within 0.1 eV of VASP's. Its effect on the slabs is untested.", "warnings": ["The 4f electrons of Gd are held in the core, as for a trivalent atom, by pslibrary's PAW files with an added f projector that was set by agreement with VASP.", "Nothing tests how far the two crystals would react in time, or whether this interface could be grown. Other faces, endings or oxygen contents can give very different values."], "caution": "Some of these results are doubtful; see the notes after them.", "substrate": {"formula": "Ag2MoO4", "space_group": "Fd-3m", "lattice_lengths_A": [9.24, 9.24, 9.24], "face": "(110)", "cells_in_the_ending": 1, "outer_planes_before_relaxing": "AgO₂, Ag₂Mo₂O₄ at 1.6 Å (the cut goes through a plane of Ag₂O₄, and leaves it partly filled, with AgO₂)", "on_the_relaxed_bare_face": "each element's outermost atom lies at a depth of 0.0 Å for O, 0.1 Å for Ag and 1.4 Å for Mo", "hse06_gap_eV": 3.5, "r2scan_rvv10_gap_without_spin_orbit_coupling_eV": 2.34, "spin_orbit_coupling_included": true, "bare_ionisation_energy_eV": 6.96, "bare_electron_affinity_eV": 3.46}, "film": {"formula": "GdSb", "space_group": "Fm-3m", "lattice_lengths_A": [6.228, 6.228, 6.228], "face": "(100)", "cells_in_the_ending": 1, "outer_planes_before_relaxing": "GdSb, GdSb at 3.1 Å", "on_the_relaxed_bare_face": "each element's outermost atom lies at a depth of 0.0 Å for Sb and 0.2 Å for Gd", "note": "The lattice lengths are the unstrained crystal's, and the bare levels the strained film's.", "bare_work_function_eV": 4.04}, "fit": "6 cells of GdSb(100) on 2 of Ag₂MoO₄(110), with [011] along [001], in 120.7 Å² and 216 atoms; the film is strained by +4.9% and −1.1% in the plane and −0.4% along its normal", "values": {"electron_barrier_eV": 1.81, "hole_barrier_eV": 1.69, "work_of_separation_J_per_m2": 1.45, "shortest_distance_across_A": 2.15, "interface_dipole_eV": -1.23}, "standard_errors": {}, "definitions": {"electron_barrier_eV": "The substrate's conduction edge less the Fermi level.", "hole_barrier_eV": "The Fermi level less the substrate's valence edge.", "work_of_separation_J_per_m2": "The energy to part the interface into two relaxed slabs, with the film still strained.", "shortest_distance_across_A": "The shortest distance between an atom of the substrate and one of the film.", "interface_dipole_eV": "How far joining raises the film's levels against the substrate's, from where a common vacuum level puts them."}, "search": ["the learned potential PET-MAD, with D3's dispersion, relaxed 32 placings, and has a work of separation of 1.46 J/m² for this one", "Ag₂MoO₄ ends, before relaxing and in one cell of its face, in AgO₂, Ag₂Mo₂O₄ at 1.6 Å (the cut goes through a plane of Ag₂O₄, and leaves it partly filled, with AgO₂)", "GdSb ends, before relaxing and in one cell of its face, in GdSb, GdSb at 3.1 Å", "the potential has no spin, and was given Y in place of Gd"], "other_endings": [], "bonding": "shortest distance across 2.15 Å (Gd–O, the film's atom first); contacts within 1.17 times their covalent radii and 0.7 Å of both atoms' shortest: Gd–O 5.0 per nm² at 2.15–2.46 Å, Sb–Ag 5.0 per nm² at 2.66–3.08 Å, Gd–Ag 5.0 per nm² at 2.97–3.56 Å", "structure": {"cell_A": [[0.0, 9.24, 0.0], [-13.067, 0.0, 0.0], [0.0, 0.0, 44.8]], "symbols": "Ag O O Ag Ag Mo Mo O O O O O O Ag Ag O O Ag Ag Mo Mo O O O O O O Ag Ag O O Ag Ag Mo Mo O O O O O O Ag Ag O O Ag Ag Mo Mo O O O O O O Ag Ag O O Ag Ag Mo Mo O O O O O O Ag Ag O O Ag Ag Mo Mo O O O O O O Ag Ag O O Ag Ag Mo Mo O O O O O O Ag Ag O O Ag Ag Mo Mo O O O O O O Ag Ag O O Ag Ag Mo Mo O O O O O O Ag Ag O O Ag Ag Mo Mo O O O O O O Ag Ag O O Ag Ag Mo Mo O O O O O O Ag Ag O O Ag Ag Mo Mo O O O O O O Ag Gd Sb Gd Sb Gd Sb Gd Sb Gd Sb Gd Sb Gd Sb Gd Sb Gd Sb Gd Sb Gd Sb Gd Sb Gd Sb Gd Sb Gd Sb Gd Sb Gd Sb Gd Sb Gd Sb Gd Sb Gd Sb Gd Sb Gd Sb Gd Sb", "substrate_atoms": 168, "positions_from_the_learned_potential_A": [[-6.03, 8.7, 7.44], [-3.0, 0.6, 7.12], [-6.62, 1.49, 7.15], [-1.57, 5.6, 8.63], [-4.79, 5.44, 8.55], [-3.07, 8.62, 8.3], [-6.65, 2.38, 8.65], [-5.15, 3.34, 8.79], [-4.36, 7.41, 7.83], [-1.54, 3.45, 8.69], [-1.46, 7.75, 8.34], [-6.72, 1.23, 10.03], [-3.4, 0.18, 9.84], [-3.29, 3.16, 10.24], [-6.49, 8.08, 10.3], [-6.43, 5.69, 10.47], [-3.24, 6.02, 10.44], [-4.83, 1.15, 11.72], [-1.81, 1.18, 11.8], [-6.51, 4.61, 11.87], [-3.27, 6.99, 11.9], [-1.81, 8.01, 11.95], [-1.45, 3.62, 11.8], [-4.75, 7.99, 11.94], [-5.08, 3.54, 11.88], [-3.27, 5.9, 13.31], [-6.53, 5.65, 13.31], [-6.53, 8.08, 13.49], [-3.27, 3.46, 13.49], [-3.27, 1.03, 13.67], [-6.53, 1.28, 13.67], [-1.63, 5.77, 15.12], [-4.9, 5.77, 15.12], [-3.27, 0.0, 15.12], [-6.53, 2.31, 15.12], [-5.08, 3.34, 15.12], [-4.72, 8.21, 15.12], [-1.45, 3.34, 15.12], [-1.81, 8.21, 15.12], [-6.53, 1.28, 16.58], [-3.27, 1.03, 16.58], [-3.27, 3.46, 16.76], [-6.53, 8.08, 16.76], [-6.53, 5.65, 16.94], [-3.27, 5.9, 16.94], [-4.9, 1.16, 18.39], [-1.63, 1.16, 18.39], [-6.53, 4.62, 18.39], [-3.27, 6.93, 18.39], [-1.81, 7.96, 18.39], [-1.45, 3.59, 18.39], [-4.72, 7.96, 18.39], [-5.08, 3.59, 18.39], [-3.27, 5.9, 19.85], [-6.53, 5.65, 19.85], [-6.53, 8.08, 20.02], [-3.27, 3.46, 20.02], [-3.27, 1.03, 20.2], [-6.53, 1.28, 20.2], [-1.41, 5.75, 21.65], [-4.85, 5.78, 21.58], [-3.27, 9.22, 21.65], [-6.58, 2.32, 21.65], [-5.17, 3.42, 21.66], [-4.71, 8.17, 21.63], [-1.43, 3.35, 21.64], [-1.83, 8.16, 21.61], [-6.51, 1.32, 23.12], [-3.29, 0.91, 23.14], [-3.38, 3.2, 23.18], [-6.5, 8.35, 23.34], [-6.77, 6.03, 23.15], [-2.98, 5.62, 23.3], [-5.31, 0.44, 25.95], [-2.45, 0.57, 25.9], [-6.62, 5.11, 24.65], [-3.27, 6.64, 24.73], [-2.04, 7.88, 24.66], [-1.91, 3.19, 25.06], [-4.83, 7.45, 24.72], [-4.95, 4.58, 24.85], [-3.06, 5.84, 26.34], [-7.29, 5.99, 26.07], [-3.96, 3.05, 26.34], [-12.57, 8.7, 7.44], [-9.53, 0.6, 7.12], [-0.09, 1.49, 7.15], [-8.11, 5.6, 8.63], [-11.32, 5.44, 8.55], [-9.6, 8.62, 8.3], [-0.11, 2.38, 8.65], [-11.68, 3.34, 8.79], [-10.9, 7.41, 7.83], [-8.07, 3.45, 8.69], [-7.99, 7.75, 8.34], [-0.19, 1.23, 10.03], [-9.93, 0.18, 9.84], [-9.83, 3.16, 10.24], [-13.02, 8.08, 10.3], [-12.97, 5.69, 10.47], [-9.77, 6.02, 10.44], [-11.36, 1.15, 11.72], [-8.34, 1.18, 11.8], [-13.04, 4.61, 11.87], [-9.8, 6.99, 11.9], [-8.34, 8.01, 11.95], [-7.98, 3.62, 11.8], [-11.28, 7.99, 11.94], [-11.61, 3.54, 11.88], [-9.8, 5.9, 13.31], [0.0, 5.65, 13.31], [0.0, 8.08, 13.49], [-9.8, 3.46, 13.49], [-9.8, 1.03, 13.67], [0.0, 1.28, 13.67], [-8.17, 5.77, 15.12], [-11.43, 5.77, 15.12], [-9.8, 0.0, 15.12], [0.0, 2.31, 15.12], [-11.61, 3.34, 15.12], [-11.25, 8.21, 15.12], [-7.99, 3.34, 15.12], [-8.35, 8.21, 15.12], [0.0, 1.28, 16.58], [-9.8, 1.03, 16.58], [-9.8, 3.46, 16.76], [0.0, 8.08, 16.76], [0.0, 5.65, 16.94], [-9.8, 5.9, 16.94], [-11.43, 1.16, 18.39], [-8.17, 1.16, 18.39], [0.0, 4.62, 18.39], [-9.8, 6.93, 18.39], [-8.35, 7.96, 18.39], [-7.99, 3.59, 18.39], [-11.25, 7.96, 18.39], [-11.61, 3.59, 18.39], [-9.8, 5.9, 19.85], [0.0, 5.65, 19.85], [0.0, 8.08, 20.02], [-9.8, 3.46, 20.02], [-9.8, 1.03, 20.2], [0.0, 1.28, 20.2], [-8.37, 5.76, 21.56], [-11.58, 5.73, 21.72], [-9.79, 0.01, 21.67], [-13.03, 2.32, 21.65], [-11.54, 3.31, 21.49], [-11.16, 8.11, 21.68], [-8.05, 3.29, 21.63], [-8.3, 8.29, 21.65], [-13.04, 1.22, 23.02], [-9.82, 1.02, 23.14], [-10.0, 3.22, 23.44], [-0.13, 8.1, 23.14], [-12.54, 3.79, 23.81], [-10.11, 5.53, 23.64], [-10.44, 0.83, 25.99], [-7.93, 0.96, 24.96], [-0.2, 3.5, 25.34], [-10.21, 6.8, 24.88], [-8.9, 7.9, 24.62], [-7.63, 3.68, 24.46], [-11.72, 7.69, 24.79], [-12.5, 2.05, 26.17], [-10.14, 6.07, 26.57], [-12.94, 5.07, 26.17], [-8.85, 3.17, 26.27], [-1.51, 8.34, 37.46], [-3.69, 6.03, 37.68], [-3.68, 6.03, 34.55], [-1.51, 8.34, 34.48], [-1.47, 8.33, 31.38], [-3.69, 6.05, 31.5], [-3.66, 5.94, 28.35], [-1.5, 8.34, 28.25], [-10.22, 8.34, 37.46], [-12.4, 6.03, 37.68], [-12.39, 6.03, 34.55], [-10.22, 8.34, 34.48], [-10.25, 8.36, 31.42], [-12.38, 6.04, 31.36], [-12.16, 6.01, 27.9], [-10.29, 8.57, 28.39], [-5.87, 8.34, 37.46], [-8.04, 6.03, 37.68], [-8.04, 6.03, 34.55], [-5.87, 8.34, 34.48], [-5.89, 8.3, 31.42], [-8.06, 6.05, 31.37], [-8.28, 6.08, 27.97], [-5.9, 8.27, 28.31], [-1.51, 3.72, 37.46], [-3.69, 1.41, 37.68], [-3.68, 1.41, 34.55], [-1.51, 3.72, 34.48], [-1.49, 3.74, 31.44], [-3.71, 1.39, 31.6], [-3.72, 1.26, 28.66], [-1.66, 3.58, 28.5], [-10.22, 3.72, 37.46], [-12.4, 1.41, 37.68], [-12.39, 1.41, 34.55], [-10.22, 3.72, 34.48], [-10.21, 3.74, 31.47], [-12.41, 1.43, 31.51], [-12.57, 1.47, 28.32], [-10.24, 3.59, 28.5], [-5.87, 3.72, 37.46], [-8.04, 1.41, 37.68], [-8.04, 1.41, 34.55], [-5.87, 3.72, 34.48], [-5.87, 3.76, 31.39], [-8.03, 1.41, 31.52], [-8.0, 1.3, 28.48], [-5.9, 3.62, 28.3]], "relaxed_positions_A": [[-6.03, 8.7, 7.44], [-3.0, 0.6, 7.12], [-6.62, 1.49, 7.15], [-1.57, 5.6, 8.63], [-4.79, 5.44, 8.55], [-3.07, 8.62, 8.3], [-6.65, 2.38, 8.65], [-5.15, 3.34, 8.79], [-4.36, 7.41, 7.83], [-1.54, 3.45, 8.69], [-1.46, 7.75, 8.34], [-6.72, 1.23, 10.03], [-3.4, 0.18, 9.84], [-3.29, 3.16, 10.24], [-6.49, 8.08, 10.3], [-6.43, 5.69, 10.47], [-3.24, 6.02, 10.44], [-4.83, 1.15, 11.72], [-1.81, 1.18, 11.8], [-6.51, 4.61, 11.87], [-3.27, 6.99, 11.9], [-1.81, 8.01, 11.95], [-1.45, 3.62, 11.8], [-4.75, 7.99, 11.94], [-5.08, 3.54, 11.88], [-3.27, 5.9, 13.31], [-6.53, 5.65, 13.31], [-6.53, 8.08, 13.49], [-3.27, 3.46, 13.49], [-3.27, 1.03, 13.67], [-6.53, 1.28, 13.67], [-1.63, 5.77, 15.12], [-4.9, 5.77, 15.12], [-3.27, 0.0, 15.12], [-6.53, 2.31, 15.12], [-5.08, 3.34, 15.12], [-4.72, 8.21, 15.12], [-1.45, 3.34, 15.12], [-1.81, 8.21, 15.12], [-6.53, 1.28, 16.58], [-3.27, 1.03, 16.58], [-3.27, 3.46, 16.76], [-6.53, 8.08, 16.76], [-6.53, 5.65, 16.94], [-3.27, 5.9, 16.94], [-4.9, 1.16, 18.39], [-1.63, 1.16, 18.39], [-6.53, 4.62, 18.39], [-3.27, 6.93, 18.39], [-1.81, 7.96, 18.39], [-1.45, 3.59, 18.39], [-4.72, 7.96, 18.39], [-5.08, 3.59, 18.39], [-3.27, 5.9, 19.85], [-6.53, 5.65, 19.85], [-6.53, 8.08, 20.02], [-3.27, 3.46, 20.02], [-3.27, 1.03, 20.2], [-6.53, 1.28, 20.2], [-1.42, 5.75, 21.62], [-4.85, 5.77, 21.58], [-3.26, 9.24, 21.67], [-6.58, 2.3, 21.67], [-5.19, 3.4, 21.68], [-4.68, 8.17, 21.61], [-1.46, 3.31, 21.62], [-1.81, 8.21, 21.63], [-6.52, 1.28, 23.14], [-3.34, 0.94, 23.15], [-3.36, 3.25, 23.19], [-6.52, 8.28, 23.3], [-6.8, 5.96, 23.1], [-2.95, 5.66, 23.26], [-5.29, 0.37, 25.94], [-2.3, 0.62, 25.92], [-6.63, 5.06, 24.62], [-3.26, 6.68, 24.7], [-2.04, 7.92, 24.65], [-1.9, 3.08, 25.06], [-4.83, 7.51, 24.69], [-4.94, 4.61, 24.8], [-3.06, 5.85, 26.29], [-7.29, 5.99, 26.01], [-3.87, 3.23, 26.4], [-12.57, 8.7, 7.44], [-9.53, 0.6, 7.12], [-0.09, 1.49, 7.15], [-8.11, 5.6, 8.63], [-11.32, 5.44, 8.55], [-9.6, 8.62, 8.3], [-0.11, 2.38, 8.65], [-11.68, 3.34, 8.79], [-10.9, 7.41, 7.83], [-8.07, 3.45, 8.69], [-7.99, 7.75, 8.34], [-0.19, 1.23, 10.03], [-9.93, 0.18, 9.84], [-9.83, 3.16, 10.24], [-13.02, 8.08, 10.3], [-12.97, 5.69, 10.47], [-9.77, 6.02, 10.44], [-11.36, 1.15, 11.72], [-8.34, 1.18, 11.8], [-13.04, 4.61, 11.87], [-9.8, 6.99, 11.9], [-8.34, 8.01, 11.95], [-7.98, 3.62, 11.8], [-11.28, 7.99, 11.94], [-11.61, 3.54, 11.88], [-9.8, 5.9, 13.31], [0.0, 5.65, 13.31], [0.0, 8.08, 13.49], [-9.8, 3.46, 13.49], [-9.8, 1.03, 13.67], [0.0, 1.28, 13.67], [-8.17, 5.77, 15.12], [-11.43, 5.77, 15.12], [-9.8, 0.0, 15.12], [0.0, 2.31, 15.12], [-11.61, 3.34, 15.12], [-11.25, 8.21, 15.12], [-7.99, 3.34, 15.12], [-8.35, 8.21, 15.12], [0.0, 1.28, 16.58], [-9.8, 1.03, 16.58], [-9.8, 3.46, 16.76], [0.0, 8.08, 16.76], [0.0, 5.65, 16.94], [-9.8, 5.9, 16.94], [-11.43, 1.16, 18.39], [-8.17, 1.16, 18.39], [0.0, 4.62, 18.39], [-9.8, 6.93, 18.39], [-8.35, 7.96, 18.39], [-7.99, 3.59, 18.39], [-11.25, 7.96, 18.39], [-11.61, 3.59, 18.39], [-9.8, 5.9, 19.85], [0.0, 5.65, 19.85], [0.0, 8.08, 20.02], [-9.8, 3.46, 20.02], [-9.8, 1.03, 20.2], [0.0, 1.28, 20.2], [-8.41, 5.74, 21.55], [-11.55, 5.74, 21.73], [-9.78, 0.02, 21.68], [-13.04, 2.32, 21.65], [-11.56, 3.33, 21.46], [-11.15, 8.11, 21.68], [-8.06, 3.25, 21.65], [-8.3, 8.3, 21.65], [-13.01, 1.21, 23.01], [-9.8, 1.03, 23.15], [-10.03, 3.23, 23.42], [-0.11, 8.1, 23.15], [-12.57, 3.76, 23.76], [-10.09, 5.5, 23.66], [-10.43, 0.77, 26.01], [-7.93, 0.93, 24.93], [-0.2, 3.48, 25.31], [-10.23, 6.78, 24.89], [-8.95, 7.93, 24.63], [-7.6, 3.58, 24.48], [-11.77, 7.62, 24.81], [-12.45, 2.06, 26.13], [-10.14, 6.04, 26.58], [-12.95, 5.06, 26.1], [-8.99, 3.25, 26.16], [-1.49, 8.35, 37.52], [-3.67, 6.04, 37.74], [-3.66, 6.05, 34.61], [-1.49, 8.36, 34.54], [-1.47, 8.33, 31.43], [-3.68, 6.05, 31.52], [-3.67, 6.0, 28.35], [-1.54, 8.37, 28.24], [-10.2, 8.35, 37.52], [-12.38, 6.04, 37.74], [-12.38, 6.05, 34.61], [-10.2, 8.36, 34.54], [-10.23, 8.35, 31.45], [-12.38, 6.05, 31.37], [-12.22, 6.02, 27.9], [-10.28, 8.56, 28.39], [-5.85, 8.35, 37.52], [-8.02, 6.04, 37.74], [-8.02, 6.05, 34.61], [-5.85, 8.36, 34.54], [-5.87, 8.32, 31.47], [-8.03, 6.05, 31.39], [-8.24, 6.07, 27.98], [-5.91, 8.31, 28.31], [-1.49, 3.73, 37.52], [-3.67, 1.42, 37.74], [-3.66, 1.43, 34.61], [-1.49, 3.74, 34.54], [-1.48, 3.75, 31.48], [-3.69, 1.4, 31.61], [-3.73, 1.31, 28.66], [-1.65, 3.63, 28.49], [-10.2, 3.73, 37.52], [-12.38, 1.42, 37.74], [-12.38, 1.43, 34.61], [-10.2, 3.74, 34.54], [-10.21, 3.75, 31.49], [-12.39, 1.43, 31.52], [-12.56, 1.47, 28.31], [-10.24, 3.58, 28.48], [-5.85, 3.73, 37.52], [-8.02, 1.42, 37.74], [-8.02, 1.43, 34.61], [-5.85, 3.74, 34.54], [-5.86, 3.76, 31.45], [-8.03, 1.42, 31.52], [-8.01, 1.35, 28.46], [-5.89, 3.63, 28.28]], "largest_force_eV_per_A": 0.044}, "notes_on_the_results": {"warnings": ["Ag₂MoO₄'s bare levels, and so the dipole, are those of its partly filled plane, and may be far from a real surface's. So may the line-up, where the crystals hardly bond.", "GdSb has few states at its Fermi level, which its faces, strain or doping can therefore move, and it's calculated without spin–orbit coupling.", "The joined cell has rearranged, moving an atom of O in Ag₂MoO₄ by 2.1 Å, and another search could end elsewhere.", "The crystals have begun to react or mix, and the values include that. These atoms have lost at least half of their shortest bonds to their own crystal, and are bonded to the other: 1 Ag of Ag₂MoO₄ (from O to Sb)."]}, "run_times": ["structure search with the learned potential PET-MAD and D3 (216 atoms): 666 s on 16 vCPUs (AMD EPYC).", "r²SCAN+rVV10 potentials and edges of a bulk crystal in our DFT code (14 atoms): 8 s on 16 vCPUs (Intel Xeon).", "HSE06 band edges of a bulk crystal in our DFT code (14 atoms): 13 s on 16 vCPUs (AMD EPYC).", "r²SCAN+rVV10 relaxation of a slab in our DFT code, 2 runs (48 to 216 atoms): 157 to 6,449 s each on 16 vCPUs (Intel Xeon).", "r²SCAN+rVV10 single point of a slab in our DFT code (216 atoms): 5,887 s on 60 vCPUs (Intel Xeon).", "r²SCAN+rVV10 relaxation of a slab in our DFT code (168 atoms): 284 s on 16 vCPUs (Intel Xeon).", "r²SCAN+rVV10 single point of a slab in our DFT code (168 atoms): 250 s on 60 vCPUs (Intel Xeon).", "r²SCAN+rVV10 single point of a slab in our DFT code (48 atoms): 234 s on 16 vCPUs (Intel Xeon)."]}